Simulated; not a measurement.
{"title": "Ordered monolayers of R–SH (R = 1H,1H,2H,2H-perfluorodecyl) on bare WC(0001), ending in W", "method": "Plane-wave PAW DFT in VASP 6.6.1, at 0 K with no vibrations. rev-vdW-DF2 relaxed the structures, and r²SCAN+rVV10, optB88-vdW and BEEF-vdW are single points on those. The three vdW-DFs use VASP's recommended PAW datasets at 500 eV, and r²SCAN+rVV10 harder ones at 600 eV. The single points have real-space projectors, a dipole correction and on a metal a finer mesh of k-points than the relaxations. Smearing is Gaussian, of 0.15 eV on a metal and otherwise 0.03, and energies are extrapolated to none. At each density, rigid molecules with extended chains were packed from random starts, the learned potential PET-MAD-S with D3 relaxed and varied the best of those, and DFT relaxed the lowest few. The free molecule is the lowest of up to four conformers, with its chain extended.", "known_errors": "This kind of calculation missed our marks against measured monolayers, each of which was compared at its measured density, or else at the one with the lowest energy per molecule. For 33 layers the change of work function was off by 0.5 to 0.6 eV (69 to 87%, by the functional), mostly too negative, which is about as poor as guessing one value. Only 8 of those were measured from a clean face, and there rev-vdW-DF2 was off by 0.4 eV (56%). The tilts of 22 were off by 23° (109%), mostly too large. The thicknesses of 13 were off by 18%, and the densities of 18 by 19%, both mostly too small. The energies are unchecked. A second, harder search of 55 random layers found a packing over 0.1 eV lower for 3 of them, by up to 0.3 eV (16%). It moved their changes of work function, which depend strongly on the packing, by about 0.14 eV (12%) on average, and by up to 1.6 eV. Finer k-points moved 16 layers' energies by at most 0.02 eV (0.3% on average). The layer is a perfect crystal with at most three molecules in its cell, on a flat face. So small a cell can space the heads unevenly, which overstates a layer's crowding. A real layer has disordered chains, domains and pinholes, and may rebuild the face, as thiolates do on Cu, Ag and Au by binding adatoms. The search started from the stated form of the head, with acidic protons free to move, so another form may be lower. No barrier to forming the layer, or to its falling apart, was calculated. The energies leave out the entropy that a gas loses on binding, and any solvent, so they don't by themselves say which density forms. ", "face": {"name": "bare WC(0001), ending in W", "made": "The slab was cut from the bulk crystal, with 7 atomic layers, and W outermost on both sides. The lowest 3 are held at the bulk's places. It keeps the lattice constants of r²SCAN+rVV10, and was relaxed again in each layer's own cell."}, "molecule": {"formula": "C₁₀H₅F₁₇S", "smiles": "SCCC(F)(F)C(F)(F)C(F)(F)C(F)(F)C(F)(F)C(F)(F)C(F)(F)C(F)(F)F", "R": "1H,1H,2H,2H-perfluorodecyl"}, "equation": "R–SH → RS* + ½ H₂", "notation": "* marks what is on the face, and a negative energy is downhill from the clean face and the gas. A tilt is from the face's normal, and the thickness runs from the clean face's highest atom to each molecule's highest, both other than H, and is averaged over the cell's molecules. The change of work function is that of the vacuum level over the face, against that under the slab.", "layers": [{"molecules_per_nm²": 3.42, "area_per_molecule_Å²": 29.3, "molecules_in_the_cell": 1, "k_points": "7×8", "energy_of_the_equation_per_molecule_eV": {"rev-vdW-DF2": -3.18, "r²SCAN+rVV10": -3.49, "optB88-vdW": -3.56, "BEEF-vdW": -2.92}, "energy_per_area_in_rev-vdW-DF2_eV_per_nm²": -10.9, "change_of_work_function_eV": {"rev-vdW-DF2": -0.7, "r²SCAN+rVV10": -0.95, "optB88-vdW": -0.67, "BEEF-vdW": -0.61}, "work_function_of_the_clean_slab_eV": {"rev-vdW-DF2": 5.12, "r²SCAN+rVV10": 5.14, "optB88-vdW": 5.07, "BEEF-vdW": 5.09}, "tilt_of_each_tail_degrees": [31], "thickness_Å": 13.5, "gauche_bonds_within_the_cell's_tails": 1, "each_molecule's_bonds_to_the_face_Å": ["S–W 2.40, S–W 2.41, S–W 2.68"], "packings_relaxed_with_the_potential": 67, "DFT's_other_packings_above_it_eV_per_molecule": [0.01, 0.14]}, {"molecules_per_nm²": 2.73, "area_per_molecule_Å²": 36.6, "molecules_in_the_cell": 1, "k_points": "6×9", "energy_of_the_equation_per_molecule_eV": {"rev-vdW-DF2": -3.24, "r²SCAN+rVV10": -3.56, "optB88-vdW": -3.63, "BEEF-vdW": -3.01}, "energy_per_area_in_rev-vdW-DF2_eV_per_nm²": -8.9, "change_of_work_function_eV": {"rev-vdW-DF2": -1.34, "r²SCAN+rVV10": -1.62, "optB88-vdW": -1.31, "BEEF-vdW": -1.26}, "work_function_of_the_clean_slab_eV": {"rev-vdW-DF2": 5.11, "r²SCAN+rVV10": 5.15, "optB88-vdW": 5.08, "BEEF-vdW": 5.09}, "tilt_of_each_tail_degrees": [49], "thickness_Å": 11.7, "gauche_bonds_within_the_cell's_tails": 1, "each_molecule's_bonds_to_the_face_Å": ["S–W 2.42, S–W 2.42, S–W 2.43"], "packings_relaxed_with_the_potential": 67, "DFT's_other_packings_above_it_eV_per_molecule": [0.06, 0.3]}, {"molecules_per_nm²": 2.28, "area_per_molecule_Å²": 43.9, "molecules_in_the_cell": 1, "k_points": "6×7", "energy_of_the_equation_per_molecule_eV": {"rev-vdW-DF2": -3.27, "r²SCAN+rVV10": -3.64, "optB88-vdW": -3.61, "BEEF-vdW": -2.94}, "energy_per_area_in_rev-vdW-DF2_eV_per_nm²": -7.5, "change_of_work_function_eV": {"rev-vdW-DF2": -0.86, "r²SCAN+rVV10": -1.03, "optB88-vdW": -0.83, "BEEF-vdW": -0.78}, "work_function_of_the_clean_slab_eV": {"rev-vdW-DF2": 5.1, "r²SCAN+rVV10": 5.15, "optB88-vdW": 5.07, "BEEF-vdW": 5.09}, "tilt_of_each_tail_degrees": [57], "thickness_Å": 10.3, "gauche_bonds_within_the_cell's_tails": 0, "each_molecule's_bonds_to_the_face_Å": ["S–W 2.42, S–W 2.44, S–W 2.72"], "packings_relaxed_with_the_potential": 77, "DFT's_other_packings_above_it_eV_per_molecule": [0.11, 0.12]}], "between_the_densities": {"molecules_per_nm²_with_the_lowest_energy_per_molecule": {"rev-vdW-DF2": 2.28, "r²SCAN+rVV10": 2.28, "optB88-vdW": 2.73, "BEEF-vdW": 2.73}, "one_density_is_within_0.05_eV_of_the_lowest_in_every_method": false, "energy_of_each_added_molecule_eV": {"from 2.28 to 2.73 per nm²": {"rev-vdW-DF2": -3.1, "r²SCAN+rVV10": -3.2, "optB88-vdW": -3.7, "BEEF-vdW": -3.3}, "from 2.73 to 3.42 per nm²": {"rev-vdW-DF2": -2.9, "r²SCAN+rVV10": -3.2, "optB88-vdW": -3.3, "BEEF-vdW": -2.6}}, "note": "An added molecule's energy is a small difference between two layers, which magnifies their errors several times."}, "structure_of_one_layer": {"molecules_per_nm²": 3.42, "cell_Å": [[-5.035, -2.907, 0.0], [2.518, -4.361, 0.0], [0.0, 0.0, 42.0]], "atoms_Å": ["W -2.52 -4.36 1.00 held", "C -0.84 -4.36 2.42 held", "W -2.52 -4.36 3.83 held", "C -0.84 -4.36 5.27", "W -2.52 -4.36 6.69", "C -0.84 -4.37 8.16", "W -2.58 -4.35 9.51", "W 0.00 -2.91 1.00 held", "C 1.68 -2.91 2.42 held", "W 0.00 -2.91 3.83 held", "C 1.68 -2.90 5.27", "W -0.00 -2.91 6.69", "C 1.68 -2.91 8.12", "W 0.03 -2.88 9.50", "W -2.52 -1.45 1.00 held", "C -0.84 -1.45 2.42 held", "W -2.52 -1.45 3.83 held", "C -0.84 -1.45 5.27", "W -2.52 -1.45 6.69", "C -0.83 -1.45 8.13", "W -2.49 -1.48 9.52", "W 0.00 0.00 1.00 held", "C -3.36 -2.91 2.42 held", "W 0.00 0.00 3.83 held", "C -3.36 -2.91 5.26", "W 0.00 0.00 6.68", "C -3.36 -2.90 8.12", "W -0.00 -0.01 9.47", "S -0.99 -4.59 11.30", "C -0.23 -3.27 12.47", "C 0.92 -3.92 13.21", "C 1.81 -2.95 13.97", "F 1.79 -1.70 13.39", "F 3.12 -3.40 13.92", "C 1.45 -2.75 15.48", "F 1.49 -3.97 16.09", "F 0.16 -2.28 15.52", "C 2.38 -1.76 16.26", "F 3.67 -2.21 16.15", "F 2.30 -0.53 15.67", "C 2.06 -1.58 17.79", "F 2.18 -2.79 18.40", "F 0.77 -1.14 17.91", "C 3.01 -0.55 18.52", "F 4.30 -0.97 18.36", "F 2.86 0.67 17.93", "C 2.74 -0.38 20.06", "F 1.45 0.03 20.23", "F 2.90 -1.59 20.68", "C 3.68 0.65 20.77", "F 3.51 1.88 20.20", "F 4.98 0.27 20.60", "C 3.45 0.82 22.31", "F 3.71 -0.33 22.97", "F 4.29 1.78 22.75", "F 2.18 1.20 22.57", "H -1.09 -2.99 13.09", "H 0.11 -2.37 11.91", "H 1.59 -4.41 12.47", "H 0.57 -4.71 13.89"]}, "run_times": ["rev-vdW-DF2 relaxation of a molecule in VASP, with the learned potential PET-MAD-S choosing the steps, 2 runs (33 atoms): 560 to 885 s each on 32 vCPUs (AMD EPYC).", "single points of a molecule in VASP, in rev-vdW-DF2, optB88-vdW, BEEF-vdW (33 atoms): 979 s on 32 vCPUs (AMD EPYC).", "single points of a molecule in VASP, in r²SCAN+rVV10 (33 atoms): 434 s on 32 vCPUs (AMD EPYC).", "rev-vdW-DF2 relaxation of a molecule in VASP, with the learned potential PET-MAD-S choosing the steps (2 atoms): 160 s on 8 vCPUs (AMD EPYC).", "single points of a molecule in VASP, in rev-vdW-DF2, optB88-vdW, BEEF-vdW (2 atoms): 206 s on 8 vCPUs (AMD EPYC).", "single points of a molecule in VASP, in r²SCAN+rVV10 (2 atoms): 183 s on 8 vCPUs (AMD EPYC).", "search over packings with the learned potential PET-MAD-S and D3, 3 runs (60 to 74 atoms): 256 to 470 s each on 16 vCPUs (AMD EPYC).", "rev-vdW-DF2 relaxation in VASP, with the learned potential PET-MAD-S choosing the steps, 9 runs (60 to 74 atoms): 3,070 to 8,093 s each on 32 vCPUs (AMD EPYC, Intel Xeon).", "rev-vdW-DF2 relaxation in VASP, with the learned potential PET-MAD-S choosing the steps, 8 runs (28 to 42 atoms): 975 to 2,232 s each on 16 vCPUs (AMD EPYC, Intel Xeon).", "single points in VASP, in rev-vdW-DF2, optB88-vdW, BEEF-vdW, 5 runs (60 to 74 atoms): 2,019 to 5,406 s each on 32 vCPUs (AMD EPYC, Intel Xeon).", "single points in VASP, in rev-vdW-DF2, optB88-vdW, BEEF-vdW, 5 runs (28 to 42 atoms): 2,764 to 6,895 s each on 16 vCPUs (AMD EPYC).", "single points in VASP, in r²SCAN+rVV10, 6 runs (28 to 74 atoms): 1,777 to 5,433 s each on 32 vCPUs (AMD EPYC, Intel Xeon).", "single points in VASP, in rev-vdW-DF2, with spin, 3 runs (60 to 74 atoms): 625 to 1,240 s each on 32 vCPUs (AMD EPYC, Intel Xeon)."]}